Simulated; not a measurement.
{"material": "R-3m SrSn₂As₂(0001) on F-43m AlSb(111)B", "family": "metals on semiconductors and insulators", "design": {"substrate": "AlSb", "film": "SrSn2As2", "fit": 1}, "method": "One abrupt interface between two stoichiometric slabs in vacuum, at 0 K, with the film strained to the substrate. Indices are on the axes of each space group's standard setting. Each crystal was relaxed beforehand in r²SCAN+rVV10 in VASP. The learned potential PET-MAD ranked its faces and endings, and with D3 chose the arrangement, and but for magnetic metals and some other magnets set the film's thinning and inner displacements and each slab's far face, which DFT holds as they are. r²SCAN+rVV10 in our DFT code (PAW, 480 eV, dipole correction) relaxed up to 6 Å on each side of the interface, and the same atoms of each slab alone, for up to three pairs of endings. The values are those of the pair with the highest work of separation less the cost of its two cuts, which is the potential's less what the bare slabs gain in DFT. Band edges are those of the unstrained bulk crystals in HSE06, plus any spin–orbit shift from r²SCAN in VASP, lined up by the atoms' potentials in each slab's middle, and followed to the interface along any field there.", "check_against_measurements": {"summary": "The barriers were compared with published measurements on 249 pairs, whatever face was measured and with a pair's two barriers related by its measured gap, and were 0.45 eV off for electrons and 0.53 for holes (root mean square), with the largest misses on wide gaps. Their differences between two substrates under one metal beat predicting none, though for electrons only narrowly without the gaps of over 5 eV, but those between two metals on one substrate didn't: they were 0.44 eV off against 0.38, though 70% of those measured at 0.2 eV or more had the right sign. The works were compared with those of 62 pairs, mostly from liquid drops on ceramics or glass and then raised by 28% (the median by which the solid metals' calculated surface energies exceed their liquids' measured surface tensions), and were 0.76 J/m² too high on average, most of all on nitrides, SiC and diamond, and their differences were worse than predicting none (1.04 against 0.54 J/m²). The dipole is unchecked. Where two metals' barriers were calculated to differ by 0.65 eV or more, the measured difference was typically a third of that, so a ranking of metals is the calculation's, and may not hold in real contacts. The 25 electron barriers that were calculated at 0.6 eV or less, with 1.5 eV or more for holes, were 0.5 eV too low on average. About a fifth of the library was added after this comparison: most of its magnets, ordered alloys and semimetals, every crystal of over 24 atoms, and those with Pr, Nd or a noble gas. Eleven electron barriers with those metals, seven of them Cr's, were then 0.77 eV off, or 0.43 without Cr on BN, which was 2.2 eV too low. Three more were stopped unfinished.", "properties": {"electron barrier": {"bar": "missed, with an error in a change of substrate of 0.63 eV, against a bar of 0.40 and 1.31 for predicting no change", "least_change_taken_as_resolved": "0.65 eV"}, "hole barrier": {"bar": "missed, with an error in a change of substrate of 0.80 eV, against a bar of 0.40 and 1.71 for predicting no change", "least_change_taken_as_resolved": "0.8 eV"}}, "failed": {"a barrier's change between two metals on one substrate": "an error of 0.44 eV, against a bar of 0.40 and 0.38 for predicting no change", "work of separation": "an error in a change of 1.04 J/m², against a bar of 0.45 and 0.54 for predicting no change"}}, "known_limit": "Against measurements of liquid metals on crystals with a gap, this method's works of separation did worse than predicting no change. They are those of ideal, clean faces, and can be many times the measured ones, above all on diamond, SiC and nitrides. Our DFT code often warns that a k-mesh, which is shifted off Γ, lacks the crystal's symmetry. For 107 bulk crystals with that warning, the HSE06 gaps were within 0.1 eV of VASP's. Its effect on the slabs is untested.", "warnings": ["Nothing tests how far the two crystals would react in time, or whether this interface could be grown. Other faces, endings or oxygen contents can give very different values."], "caution": "Some of these results are doubtful; see the notes after them.", "substrate": {"formula": "AlSb", "space_group": "F-43m", "lattice_lengths_A": [6.165, 6.165, 6.165], "face": "(111)B", "cells_in_the_ending": 4, "outer_planes_before_relaxing": "Al, Sb₄ at 2.7 Å", "on_the_relaxed_bare_face": "each element's outermost atom lies at a depth of 0.0 Å for Al and 0.8 Å for Sb", "hse06_gap_eV": 1.55, "r2scan_rvv10_gap_without_spin_orbit_coupling_eV": 1.45, "spin_orbit_coupling_included": true, "bare_ionisation_energy_eV": 4.82, "bare_electron_affinity_eV": 3.26}, "film": {"formula": "SrSn2As2", "space_group": "R-3m", "lattice_lengths_A": [4.23, 4.23, 26.685], "face": "(0001)", "cells_in_the_ending": 1, "outer_planes_before_relaxing": "Sn, As at 1.4 Å", "on_the_relaxed_bare_face": "each element's outermost atom lies at a depth of 0.0 Å for Sn, 1.4 Å for As and 3.3 Å for Sr", "note": "The lattice lengths are the unstrained crystal's, and the bare levels the strained film's.", "bare_work_function_eV": 3.91}, "fit": "4 cells of SrSn₂As₂(0001) on 4 of AlSb(111)B, with [11-20] along [10-1], in 65.8 Å² and 96 atoms; the film is strained by +3.1% and +3.1% in the plane and −3.2% along its normal", "values": {"electron_barrier_eV": 0.93, "hole_barrier_eV": 0.63, "work_of_separation_J_per_m2": 0.85, "shortest_distance_across_A": 2.48, "interface_dipole_eV": -0.28}, "standard_errors": {"electron_barrier_eV": 0.08, "hole_barrier_eV": 0.08, "interface_dipole_eV": 0.08}, "definitions": {"electron_barrier_eV": "The substrate's conduction edge less the Fermi level.", "hole_barrier_eV": "The Fermi level less the substrate's valence edge.", "work_of_separation_J_per_m2": "The energy to part the interface into two relaxed slabs, with the film still strained.", "shortest_distance_across_A": "The shortest distance between an atom of the substrate and one of the film.", "interface_dipole_eV": "How far joining raises the film's levels against the substrate's, from where a common vacuum level puts them.", "standard_errors": "Rough allowances for tied endings, a field in a slab, charge in r²SCAN's bands or a semimetal's gap on the k-mesh. They aren't statistical, and leave out the method's own error."}, "search": ["the learned potential PET-MAD, with D3's dispersion, relaxed 32 placings of 2 pairs of endings, and has a work of separation of 0.83 J/m² for this one", "AlSb(111)B is made neutral by a partly filled outer plane, and ends, before relaxing and in 4 cells of its face, in Al, Sb₄ at 2.7 Å", "SrSn₂As₂ ends, before relaxing and in one cell of its face, in Sn, As at 1.4 Å"], "other_endings": ["in the same DFT with AlSb ending in Sb₃, Al₄ at 0.9 Å, which ranks 0.44 J/m² behind: electron barrier 1.06 eV, hole barrier 0.49 eV, dipole −1.18 eV and work of separation 0.54 J/m², with a bare ionisation energy of 5.58 eV for AlSb and Sn–Al nearest across (its joined cell's furthest atom, of Sn, moved 1.69 Å; less sure, for states deep in a bare slab's gap, a rearranged joined cell and the start of a reaction or of mixing)"], "bonding": "shortest distance across 2.48 Å (As–Al, the film's atom first); contacts within 1.17 times their covalent radii and 0.7 Å of both atoms' shortest: As–Al 3.0 per nm² at 2.48 Å, Sn–Al 1.5 per nm² at 2.57 Å, Sn–Sb 3.0 per nm² at 2.91 Å", "structure": {"cell_A": [[8.719, 0.0, 0.0], [4.359, 7.551, 0.0], [0.0, 0.0, 53.76]], "symbols": "Al Al Al Sb Sb Sb Sb Al Al Al Al Sb Sb Sb Sb Al Al Al Al Sb Sb Sb Sb Al Al Al Al Sb Sb Sb Sb Al Al Al Al Sb Sb Sb Sb Al Al Al Al Sb Sb Sb Sb Al Al Al Al Sb Sb Sb Sb Al Sn As Sr As Sn Sn As Sr As Sn Sn As Sr As Sn Sn As Sr As Sn Sn As Sr As Sn Sn As Sr As Sn Sn As Sr As Sn Sn As Sr As Sn", "substrate_atoms": 56, "positions_from_the_learned_potential_A": [[10.74, 6.19, 7.38], [8.72, 2.7, 7.37], [6.7, 6.19, 7.37], [4.36, 7.54, 7.47], [2.45, 3.62, 7.33], [4.37, 0.29, 7.33], [6.29, 3.62, 7.33], [0.01, 0.01, 10.17], [2.19, 3.78, 10.02], [4.37, 0.0, 10.02], [6.55, 3.78, 10.02], [2.21, 1.27, 10.98], [4.37, 5.02, 10.98], [6.53, 1.27, 10.98], [8.73, 5.04, 10.96], [2.18, 1.26, 13.64], [4.36, 5.03, 13.64], [6.54, 1.26, 13.64], [8.72, 5.03, 13.64], [4.36, 2.52, 14.53], [6.54, 6.29, 14.53], [8.72, 2.52, 14.53], [10.9, 6.29, 14.53], [4.36, 2.52, 17.2], [6.54, 6.29, 17.2], [8.72, 2.52, 17.2], [10.9, 6.29, 17.2], [6.54, 3.78, 18.09], [8.72, 7.55, 18.09], [10.9, 3.78, 18.09], [0.0, 0.0, 18.09], [6.54, 3.78, 20.76], [8.72, 7.55, 20.76], [10.9, 3.78, 20.76], [0.0, 0.0, 20.76], [8.72, 5.03, 21.64], [6.54, 1.26, 21.64], [4.36, 5.03, 21.64], [2.18, 1.26, 21.64], [8.72, 5.03, 24.31], [6.54, 1.26, 24.31], [4.36, 5.03, 24.31], [2.18, 1.26, 24.31], [10.9, 6.29, 25.11], [8.71, 2.52, 25.2], [6.54, 6.29, 25.21], [4.36, 2.52, 25.28], [10.96, 6.33, 27.73], [8.72, 2.43, 27.86], [6.46, 6.33, 27.87], [4.42, 2.55, 27.98], [13.03, 7.53, 28.91], [10.87, 3.8, 28.72], [8.72, 7.52, 28.72], [6.61, 3.81, 28.85], [7.37, 4.25, 31.44], [6.41, 1.17, 46.43], [8.59, 7.46, 45.09], [4.23, 2.43, 43.2], [6.41, 1.18, 41.28], [6.41, 3.69, 39.98], [4.23, 2.43, 37.82], [6.41, 1.18, 36.51], [8.59, 7.47, 34.57], [4.27, 2.46, 32.67], [6.48, 1.18, 31.3], [2.05, 1.17, 46.43], [12.95, 7.46, 45.09], [8.59, 2.43, 43.2], [2.05, 1.18, 41.28], [10.77, 3.69, 39.98], [8.59, 2.43, 37.82], [2.05, 1.18, 36.51], [12.98, 7.49, 34.62], [8.55, 2.45, 32.67], [2.14, 1.23, 31.23], [4.23, 4.95, 46.43], [10.77, 3.69, 45.09], [10.77, 6.21, 43.2], [4.23, 4.95, 41.28], [12.95, 7.47, 39.98], [10.77, 6.21, 37.82], [4.23, 4.95, 36.51], [10.77, 3.69, 34.57], [10.91, 6.3, 32.71], [4.26, 5.0, 31.3], [8.59, 4.95, 46.43], [6.41, 3.69, 45.09], [6.41, 6.21, 43.2], [8.59, 4.95, 41.28], [8.59, 7.47, 39.98], [6.41, 6.21, 37.82], [8.59, 4.95, 36.51], [6.38, 3.68, 34.68], [6.39, 6.17, 32.67], [9.52, 5.49, 30.67]], "relaxed_positions_A": [[10.74, 6.19, 7.38], [8.72, 2.7, 7.37], [6.7, 6.19, 7.37], [4.36, 7.54, 7.47], [2.45, 3.62, 7.33], [4.37, 0.29, 7.33], [6.29, 3.62, 7.33], [0.01, 0.01, 10.17], [2.19, 3.78, 10.02], [4.37, 0.0, 10.02], [6.55, 3.78, 10.02], [2.21, 1.27, 10.98], [4.37, 5.02, 10.98], [6.53, 1.27, 10.98], [8.73, 5.04, 10.96], [2.18, 1.26, 13.64], [4.36, 5.03, 13.64], [6.54, 1.26, 13.64], [8.72, 5.03, 13.64], [4.36, 2.52, 14.53], [6.54, 6.29, 14.53], [8.72, 2.52, 14.53], [10.9, 6.29, 14.53], [4.36, 2.52, 17.2], [6.54, 6.29, 17.2], [8.72, 2.52, 17.2], [10.9, 6.29, 17.2], [6.54, 3.78, 18.09], [8.72, 7.55, 18.09], [10.9, 3.78, 18.09], [0.0, 0.0, 18.09], [6.54, 3.78, 20.76], [8.72, 7.55, 20.76], [10.9, 3.78, 20.76], [0.0, 0.0, 20.76], [8.72, 5.03, 21.64], [6.54, 1.26, 21.64], [4.36, 5.03, 21.64], [2.18, 1.26, 21.64], [8.72, 5.03, 24.31], [6.54, 1.26, 24.31], [4.36, 5.03, 24.31], [2.18, 1.26, 24.31], [10.9, 6.3, 25.09], [8.71, 2.52, 25.21], [6.54, 6.29, 25.21], [4.36, 2.52, 25.28], [10.97, 6.34, 27.71], [8.71, 2.44, 27.88], [6.46, 6.32, 27.88], [4.43, 2.56, 27.99], [13.03, 7.52, 28.93], [10.88, 3.82, 28.72], [8.74, 7.51, 28.72], [6.6, 3.81, 28.87], [7.41, 4.28, 31.45], [6.4, 1.18, 46.45], [8.59, 7.47, 45.1], [4.23, 2.43, 43.21], [6.41, 1.18, 41.3], [6.41, 3.7, 39.99], [4.23, 2.44, 37.83], [6.41, 1.18, 36.53], [8.6, 7.48, 34.57], [4.28, 2.47, 32.7], [6.48, 1.2, 31.33], [2.04, 1.18, 46.45], [12.94, 7.47, 45.1], [8.59, 2.43, 43.21], [2.05, 1.18, 41.3], [10.77, 3.7, 39.99], [8.58, 2.44, 37.83], [2.05, 1.18, 36.53], [13.0, 7.5, 34.6], [8.56, 2.46, 32.7], [2.15, 1.24, 31.23], [4.22, 4.95, 46.45], [10.76, 3.69, 45.1], [10.77, 6.21, 43.21], [4.23, 4.95, 41.3], [12.95, 7.47, 39.99], [10.76, 6.21, 37.83], [4.23, 4.95, 36.53], [10.78, 3.7, 34.57], [10.92, 6.3, 32.7], [4.28, 5.01, 31.33], [8.58, 4.95, 46.45], [6.41, 3.69, 45.1], [6.41, 6.21, 43.21], [8.59, 4.95, 41.3], [8.59, 7.47, 39.99], [6.4, 6.21, 37.83], [8.59, 4.95, 36.53], [6.38, 3.68, 34.68], [6.42, 6.18, 32.7], [9.53, 5.5, 30.67]], "largest_force_eV_per_A": 0.03}, "notes_on_the_results": {"warnings": ["Alone, the slab of AlSb has states deep in its gap, as a face that isn't fully reconstructed does. Its bare levels, the dipole and the work may therefore be far from a real surface's, and so may the line-up where the crystals hardly bond.", "SrSn₂As₂ has few states at its Fermi level, which its faces, strain or doping can therefore move, and it's calculated without spin–orbit coupling. On this k-mesh its slab shows a gap of 0.15 eV, within which that level is unsure, and the standard errors allow half of it.", "The joined cell has rearranged, moving an atom of Sn in SrSn₂As₂ by 1.3 Å, and another search could end elsewhere.", "The crystals have begun to react or mix, and the values include that. These atoms have lost at least half of their shortest bonds to their own crystal, and are bonded to the other: 1 Sn of SrSn₂As₂ (from As to Al).", "Alone, the slab of AlSb has rearranged, moving an atom of Al by 3.0 Å. Its bare levels are that slab's, and the work is measured against it."]}, "run_times": ["structure search with the learned potential PET-MAD and D3 (96 atoms): 294 s on 16 vCPUs (AMD EPYC).", "r²SCAN+rVV10 potentials and edges of a bulk crystal in our DFT code (2 atoms): 8 s on 16 vCPUs (AMD EPYC).", "HSE06 band edges of a bulk crystal in our DFT code (2 atoms): 15 s on 16 vCPUs (AMD EPYC).", "r²SCAN+rVV10 relaxation of a slab in our DFT code, 5 runs (40 to 96 atoms): 33 to 209 s each on 16 vCPUs (AMD EPYC, Intel Xeon).", "r²SCAN+rVV10 single point of a slab in our DFT code, 2 runs (96 atoms): 474 to 506 s each on 60 vCPUs (Intel Xeon).", "r²SCAN+rVV10 single point of a slab in our DFT code, 3 runs (40 to 56 atoms): 195 to 377 s each on 16 vCPUs (Intel Xeon)."]}